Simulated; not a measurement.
{"material": "I-42m Ag₂BaGeS₄(110) on R-3m RbSmSe₂(11-20)", "family": "junctions of semiconductors and insulators", "design": {"substrate": "RbSmSe2", "film": "Ag2BaGeS4", "fit": 1}, "method": "One abrupt interface between two stoichiometric slabs in vacuum, at 0 K, with the film strained to the substrate. Indices are on the axes of each space group's standard setting. Each crystal was relaxed beforehand in r²SCAN+rVV10 in VASP. The learned potential PET-MAD ranked its faces and endings, and with D3 chose the arrangement, and but for magnetic metals and some other magnets set the film's thinning and inner displacements and each slab's far face, which DFT holds as they are. r²SCAN+rVV10 in our DFT code (PAW, 480 eV, dipole correction) relaxed up to 6 Å on each side of the interface, and the same atoms of each slab alone, for up to three pairs of endings. The values are those of the pair with the highest work of separation less the cost of its two cuts, which is the potential's less what the bare slabs gain in DFT. Band edges are those of the unstrained bulk crystals in HSE06, plus any spin–orbit shift from r²SCAN in VASP, lined up by the atoms' potentials in each slab's middle, and followed to the interface along any field there.", "check_against_measurements": {"summary": "The valence offsets were compared with published measurements on 103 pairs, whatever face was measured, and the conduction offsets on 40, many of them derived from measured gaps. They were 0.91 and 0.93 eV off (root mean square). Half of the valence offsets were within 0.38 eV, but 19 missed by over 1 eV, and the worst by 3.9 eV. Sorted afterwards, those with a face that is said to be made neutral by a partly filled plane, or with a warning of a field, did no better than predicting no change, and those with a gap of over 6 eV were about 1.2 eV off. The work and the dipole are unchecked. About a fifth of the library was added after this comparison: most of its magnets, ordered alloys and semimetals, every crystal of over 24 atoms, and those with Pr, Nd or a noble gas.", "properties": {"valence offset": {"bar": "missed, with a mean error in a change of 0.92 eV, against a bar of 0.35 and 1.76 for predicting no change", "least_change_taken_as_resolved": "0.95 eV"}, "conduction offset": {"bar": "missed, with a mean error in a change of 0.70 eV, against a bar of 0.35 and 1.42 for predicting no change", "least_change_taken_as_resolved": "0.95 eV"}}}, "known_limit": "Where our DFT code holds a lanthanide's 4f shell in the core, it uses pslibrary's PAW files with an added f projector. That projector was set by agreement with VASP, so a repeat in VASP isn't wholly independent. Our DFT code often warns that a k-mesh, which is shifted off Γ, lacks the crystal's symmetry. For 107 bulk crystals with that warning, the HSE06 gaps were within 0.1 eV of VASP's. Its effect on the slabs is untested.", "warnings": ["The 4f electrons of Sm are held in the core, as for a trivalent atom, by pslibrary's PAW files with an added f projector that was set by agreement with VASP.", "Nothing tests how far the two crystals would react in time, or whether this interface could be grown. Other faces, endings or oxygen contents can give very different values."], "caution": "Some of these results are doubtful; see the notes after them.", "substrate": {"formula": "RbSmSe2", "space_group": "R-3m", "lattice_lengths_A": [4.289, 4.289, 23.726], "face": "(11-20)", "cells_in_the_ending": 1, "outer_planes_before_relaxing": "RbSmSe₂, RbSmSe₂ at 2.1 Å", "on_the_relaxed_bare_face": "each element's outermost atom lies at a depth of 0.0 Å for Rb, 0.2 Å for Se and 0.7 Å for Sm", "hse06_gap_eV": 2.51, "r2scan_rvv10_gap_without_spin_orbit_coupling_eV": 2.19, "spin_orbit_coupling_included": true, "bare_ionisation_energy_eV": 4.94, "bare_electron_affinity_eV": 2.43}, "film": {"formula": "Ag2BaGeS4", "space_group": "I-42m", "lattice_lengths_A": [6.813, 6.813, 8.001], "face": "(110)", "cells_in_the_ending": 1, "outer_planes_before_relaxing": "Ag, S at 0.6 Å, BaGeS₂ at 2.4 Å (the cut goes through a plane of Ag₂, and leaves it partly filled, with Ag)", "on_the_relaxed_bare_face": "each element's outermost atom lies at a depth of 0.0 Å for S, 0.2 Å for Ag, 1.9 Å for Ge and 2.1 Å for Ba", "note": "The lattice lengths are the unstrained crystal's, and the bare levels the strained film's.", "hse06_gap_eV": 1.63, "r2scan_rvv10_gap_without_spin_orbit_coupling_eV": 0.98, "spin_orbit_coupling_included": true, "bare_ionisation_energy_eV": 5.01, "bare_electron_affinity_eV": 3.39}, "fit": "3 cells of Ag₂BaGeS₄(110) on 2 of RbSmSe₂(11-20), with [001] along [1-10-1], in 117.5 Å² and 192 atoms; the film is strained by +3.8% and −2.1% in the plane and −0.4% along its normal", "values": {"valence_offset_eV": 0.44, "conduction_offset_eV": -0.45, "work_of_separation_J_per_m2": 1.06, "shortest_distance_across_A": 2.51, "interface_dipole_eV": 0.51, "alignment": "straddling (type I), with the lower conduction edge in Ag₂BaGeS₄ and the higher valence edge in Ag₂BaGeS₄"}, "standard_errors": {}, "definitions": {"valence_offset_eV": "The film's valence edge less the substrate's.", "conduction_offset_eV": "The film's conduction edge less the substrate's.", "work_of_separation_J_per_m2": "The energy to part the interface into two relaxed slabs, with the film still strained.", "shortest_distance_across_A": "The shortest distance between an atom of the substrate and one of the film.", "interface_dipole_eV": "How far joining raises the film's levels against the substrate's, from where a common vacuum level puts them."}, "search": ["the learned potential PET-MAD, with D3's dispersion, relaxed 32 placings, and has a work of separation of 1.03 J/m² for this one", "RbSmSe₂ ends, before relaxing and in one cell of its face, in RbSmSe₂, RbSmSe₂ at 2.1 Å", "Ag₂BaGeS₄ ends, before relaxing and in one cell of its face, in Ag, S at 0.6 Å, BaGeS₂ at 2.4 Å (the cut goes through a plane of Ag₂, and leaves it partly filled, with Ag)", "the potential has no spin, and was given Y in place of Sm"], "other_endings": [], "bonding": "shortest distance across 2.51 Å (Ag–Se, the film's atom first); contacts within 1.17 times their covalent radii and 0.7 Å of both atoms' shortest: Ag–Se 4.3 per nm² at 2.51–2.68 Å, S–Sm 3.4 per nm² at 2.70–3.16 Å, S–Rb 3.4 per nm² at 3.08–3.35 Å, Ge–Rb 0.9 per nm² at 3.87 Å", "structure": {"cell_A": [[2.476, 7.909, 0.0], [-12.381, 7.909, 0.0], [0.0, 0.0, 56.0]], "symbols": "Rb Sm Se Se Rb Sm Se Se Rb Sm Se Se Rb Sm Se Se Rb Sm Se Se Rb Sm Se Se Rb Sm Se Se Rb Sm Se Se Rb Sm Se Se Rb Sm Se Se Rb Sm Se Se Rb Sm Se Se Rb Sm Se Se Rb Sm Se Se Rb Sm Se Se Rb Sm Se Se Rb Sm Se Se Rb Sm Se Se Ag S Ba Ge S S S Ag Ag S Ba Ge S S S Ag Ag S Ba Ge S S S Ag Ag S Ba Ge S S S Ag Ag S Ba Ge S S S Ag Ag S Ba Ge S S S Ag Ag S Ba Ge S S S Ag Ag S Ba Ge S S S Ag Ag S Ba Ge S S S Ag Ag S Ba Ge S S S Ag Ag S Ba Ge S S S Ag Ag S Ba Ge S S S Ag Ag S Ba Ge S S S Ag Ag S Ba Ge S S S Ag Ag S Ba Ge S S S Ag", "substrate_atoms": 72, "positions_from_the_learned_potential_A": [[-4.95, 7.91, 7.02], [-2.47, 3.96, 7.74], [-2.27, 10.42, 7.24], [-0.2, 5.39, 7.24], [-1.24, 7.91, 9.3], [-6.19, 3.95, 9.24], [-1.17, 2.31, 9.47], [-3.78, 5.6, 9.47], [-4.95, 7.91, 11.54], [-2.48, 3.96, 11.59], [-2.46, 10.35, 11.49], [-0.01, 5.47, 11.49], [-1.24, 7.91, 13.58], [-6.19, 3.95, 13.58], [-1.24, 2.36, 13.58], [-3.71, 5.55, 13.58], [-4.95, 7.91, 15.73], [-2.48, 3.95, 15.73], [-2.48, 10.27, 15.73], [0.0, 5.55, 15.73], [-1.24, 7.91, 17.87], [-6.19, 3.95, 17.87], [-1.24, 2.36, 17.87], [-3.71, 5.55, 17.87], [-5.04, 7.98, 20.09], [-2.5, 3.95, 19.85], [-2.5, 10.34, 19.86], [0.03, 5.46, 19.89], [-1.2, 7.9, 21.6], [-3.79, 11.82, 22.11], [-1.12, 2.34, 21.9], [-3.8, 5.48, 21.91], [-3.66, 7.3, 24.66], [-2.48, 3.84, 23.71], [-2.25, 10.05, 23.63], [-0.39, 5.72, 23.77], [-12.38, 7.91, 7.02], [-7.43, 11.87, 7.74], [-9.7, 10.42, 7.24], [-7.63, 5.39, 7.24], [-8.66, 7.91, 9.3], [-11.14, 11.86, 9.24], [-6.12, 10.22, 9.47], [-8.73, 13.51, 9.47], [-12.38, 7.91, 11.54], [-7.43, 11.86, 11.59], [-9.89, 10.35, 11.49], [-7.44, 5.47, 11.49], [-8.67, 7.91, 13.58], [-11.14, 11.86, 13.58], [-6.19, 10.27, 13.58], [-8.67, 13.46, 13.58], [-12.38, 7.91, 15.73], [-7.43, 11.86, 15.73], [-9.9, 10.27, 15.73], [-7.43, 5.55, 15.73], [-8.67, 7.91, 17.87], [-11.14, 11.86, 17.87], [-6.19, 10.27, 17.87], [-8.67, 13.46, 17.87], [-12.25, 7.85, 20.0], [-7.43, 11.88, 20.04], [-9.88, 10.35, 20.03], [-7.46, 5.5, 19.98], [-8.6, 7.91, 22.34], [1.26, 4.05, 22.11], [-6.27, 10.39, 22.22], [-8.65, 13.43, 22.24], [-0.33, 0.32, 24.51], [-7.4, 11.94, 24.42], [-9.97, 10.46, 24.42], [-7.38, 5.4, 24.37], [-8.0, 8.44, 48.77], [-8.95, 13.76, 48.98], [-10.1, 11.05, 46.91], [-8.88, 14.95, 47.12], [-9.29, 7.86, 46.88], [-0.3, 0.9, 47.12], [-9.2, 13.74, 45.25], [-7.28, 11.89, 44.69], [0.83, 6.16, 44.55], [-10.48, 9.81, 44.02], [-8.78, 14.97, 42.23], [-10.04, 11.03, 42.23], [-1.33, 1.17, 42.23], [-8.08, 7.51, 42.23], [-10.43, 9.83, 40.41], [0.69, 5.75, 39.82], [-7.15, 12.34, 39.84], [-9.19, 13.78, 39.25], [-10.02, 11.02, 37.43], [-8.8, 14.98, 37.43], [-9.17, 7.77, 37.43], [-0.23, 0.92, 37.43], [-9.2, 13.78, 35.61], [-7.15, 12.34, 35.02], [0.69, 5.75, 35.04], [-10.43, 9.83, 34.45], [-8.78, 14.97, 32.63], [-10.04, 11.03, 32.63], [-1.33, 1.17, 32.63], [-8.08, 7.51, 32.63], [-10.46, 9.78, 30.86], [0.66, 5.72, 30.25], [-7.06, 12.38, 30.15], [-9.17, 13.71, 29.7], [-9.99, 10.98, 28.04], [-8.76, 14.9, 27.89], [-9.17, 7.78, 27.94], [-0.21, 0.83, 27.77], [-8.95, 13.67, 26.04], [-8.47, 8.86, 25.74], [1.08, 5.8, 48.77], [-2.35, 3.21, 48.98], [-1.02, 8.41, 46.91], [-2.27, 4.4, 47.12], [-0.21, 5.22, 46.88], [-3.6, 6.17, 47.12], [-2.6, 3.2, 45.25], [-0.68, 1.34, 44.69], [-4.95, 3.52, 44.55], [-1.4, 7.17, 44.02], [-2.18, 4.43, 42.23], [-0.96, 8.39, 42.23], [-4.63, 6.45, 42.23], [1.0, 4.88, 42.23], [-1.35, 7.19, 40.41], [-2.61, 11.03, 39.82], [-0.55, 1.79, 39.84], [-2.59, 3.24, 39.25], [-0.94, 8.38, 37.43], [-2.2, 4.44, 37.43], [-0.09, 5.13, 37.43], [-3.54, 6.2, 37.43], [-2.59, 3.23, 35.61], [-0.55, 1.8, 35.02], [-2.61, 11.02, 35.04], [-1.35, 7.19, 34.45], [-2.18, 4.43, 32.63], [-0.96, 8.39, 32.63], [-4.63, 6.45, 32.63], [1.0, 4.88, 32.63], [-1.38, 7.19, 30.83], [-2.58, 11.09, 30.17], [-0.58, 1.65, 30.18], [-2.55, 3.28, 29.71], [-0.93, 8.4, 27.98], [-2.13, 4.45, 27.87], [-0.03, 5.18, 27.84], [-3.45, 6.22, 27.75], [-2.51, 3.03, 26.23], [1.13, 4.75, 25.54], [-4.7, 3.17, 48.77], [-5.65, 8.49, 48.98], [-6.8, 5.78, 46.91], [-5.58, 9.68, 47.12], [-3.52, 10.49, 46.88], [-6.91, 11.44, 47.12], [-5.9, 8.47, 45.25], [-3.98, 6.62, 44.69], [-8.25, 8.8, 44.55], [-4.7, 12.45, 44.02], [-5.48, 9.7, 42.23], [-6.74, 5.76, 42.23], [-7.93, 11.72, 42.23], [-2.3, 10.15, 42.23], [-4.66, 12.46, 40.41], [-8.39, 8.39, 39.82], [-3.85, 7.07, 39.84], [-5.89, 8.51, 39.25], [-6.72, 5.75, 37.43], [-5.5, 9.71, 37.43], [-3.39, 10.4, 37.43], [-6.84, 11.47, 37.43], [-5.89, 8.51, 35.61], [-3.85, 7.07, 35.02], [-8.39, 8.38, 35.04], [-4.65, 12.46, 34.45], [-5.48, 9.7, 32.63], [-6.74, 5.76, 32.63], [-7.93, 11.72, 32.63], [-2.3, 10.15, 32.63], [-7.1, 4.58, 30.77], [-8.33, 8.45, 30.27], [-3.92, 7.03, 30.18], [-5.87, 8.67, 29.66], [-6.72, 5.85, 27.77], [-5.57, 9.81, 27.77], [-3.44, 10.46, 27.74], [-6.85, 11.59, 27.5], [-6.05, 8.54, 26.03], [-3.58, 11.32, 25.39]], "relaxed_positions_A": [[-4.95, 7.91, 7.02], [-2.47, 3.96, 7.74], [-2.27, 10.42, 7.24], [-0.2, 5.39, 7.24], [-1.24, 7.91, 9.3], [-6.19, 3.95, 9.24], [-1.17, 2.31, 9.47], [-3.78, 5.6, 9.47], [-4.95, 7.91, 11.54], [-2.48, 3.96, 11.59], [-2.46, 10.35, 11.49], [-0.01, 5.47, 11.49], [-1.24, 7.91, 13.58], [-6.19, 3.95, 13.58], [-1.24, 2.36, 13.58], [-3.71, 5.55, 13.58], [-4.95, 7.91, 15.73], [-2.48, 3.95, 15.73], [-2.48, 10.27, 15.73], [0.0, 5.55, 15.73], [-1.24, 7.91, 17.87], [-6.19, 3.95, 17.87], [-1.24, 2.36, 17.87], [-3.71, 5.55, 17.87], [-5.05, 7.98, 20.09], [-2.48, 3.95, 19.89], [-2.5, 10.31, 19.92], [0.04, 5.5, 19.96], [-1.22, 7.91, 21.68], [-3.76, 11.81, 22.17], [-1.11, 2.3, 22.0], [-3.8, 5.54, 21.99], [-3.89, 7.3, 24.75], [-2.47, 3.85, 23.82], [-2.26, 9.99, 23.79], [-0.4, 5.82, 23.91], [-12.38, 7.91, 7.02], [-7.43, 11.87, 7.74], [-9.7, 10.42, 7.24], [-7.63, 5.39, 7.24], [-8.66, 7.91, 9.3], [-11.14, 11.86, 9.24], [-6.12, 10.22, 9.47], [-8.73, 13.51, 9.47], [-12.38, 7.91, 11.54], [-7.43, 11.86, 11.59], [-9.89, 10.35, 11.49], [-7.44, 5.47, 11.49], [-8.67, 7.91, 13.58], [-11.14, 11.86, 13.58], [-6.19, 10.27, 13.58], [-8.67, 13.46, 13.58], [-12.38, 7.91, 15.73], [-7.43, 11.86, 15.73], [-9.9, 10.27, 15.73], [-7.43, 5.55, 15.73], [-8.67, 7.91, 17.87], [-11.14, 11.86, 17.87], [-6.19, 10.27, 17.87], [-8.67, 13.46, 17.87], [-12.24, 7.83, 20.06], [-7.43, 11.88, 20.11], [-9.9, 10.3, 20.09], [-7.45, 5.55, 20.04], [-8.62, 7.89, 22.4], [1.3, 4.06, 22.21], [-6.25, 10.33, 22.3], [-8.59, 13.4, 22.38], [-0.29, 0.23, 24.55], [-7.28, 11.76, 24.68], [-9.98, 10.37, 24.58], [-7.34, 5.5, 24.57], [-7.99, 8.45, 48.87], [-8.94, 13.77, 49.08], [-10.09, 11.06, 47.01], [-8.87, 14.96, 47.23], [-9.28, 7.87, 46.98], [-0.29, 0.91, 47.23], [-9.19, 13.75, 45.36], [-7.27, 11.9, 44.79], [0.84, 6.17, 44.66], [-10.47, 9.82, 44.13], [-8.77, 14.99, 42.34], [-10.03, 11.04, 42.33], [-1.31, 1.19, 42.33], [-8.06, 7.53, 42.33], [-10.42, 9.84, 40.52], [0.7, 5.77, 39.92], [-7.14, 12.35, 39.95], [-9.18, 13.79, 39.35], [-10.01, 11.03, 37.54], [-8.79, 15.0, 37.53], [-9.16, 7.78, 37.53], [-0.22, 0.94, 37.53], [-9.18, 13.79, 35.72], [-7.14, 12.36, 35.12], [0.7, 5.76, 35.15], [-10.42, 9.84, 34.55], [-8.77, 14.99, 32.74], [-10.03, 11.04, 32.73], [-1.31, 1.19, 32.73], [-8.06, 7.53, 32.73], [-10.45, 9.78, 30.97], [0.65, 5.76, 30.33], [-7.09, 12.42, 30.33], [-9.21, 13.76, 29.84], [-9.98, 10.97, 28.14], [-8.8, 14.87, 27.97], [-9.18, 7.71, 28.07], [-0.2, 0.83, 27.85], [-9.07, 13.57, 26.2], [-8.49, 8.69, 25.91], [1.09, 5.82, 48.87], [-2.33, 3.23, 49.08], [-1.01, 8.43, 47.01], [-2.26, 4.42, 47.23], [-0.2, 5.23, 46.98], [-3.59, 6.18, 47.23], [-2.59, 3.21, 45.36], [-0.67, 1.36, 44.79], [-4.94, 3.54, 44.66], [-1.39, 7.19, 44.13], [-2.17, 4.44, 42.34], [-0.95, 8.41, 42.33], [-4.62, 6.46, 42.33], [1.02, 4.89, 42.33], [-1.34, 7.2, 40.52], [-2.6, 11.04, 39.92], [-0.54, 1.81, 39.95], [-2.58, 3.25, 39.35], [-0.93, 8.39, 37.54], [-2.18, 4.45, 37.53], [-0.08, 5.14, 37.53], [-3.52, 6.21, 37.53], [-2.58, 3.25, 35.72], [-0.54, 1.81, 35.12], [-2.6, 11.03, 35.15], [-1.34, 7.2, 34.55], [-2.17, 4.44, 32.74], [-0.95, 8.41, 32.73], [-4.62, 6.46, 32.73], [1.02, 4.89, 32.73], [-1.38, 7.2, 30.93], [-2.55, 11.15, 30.27], [-0.58, 1.59, 30.25], [-2.54, 3.28, 29.84], [-0.93, 8.38, 28.04], [-2.12, 4.44, 27.99], [-0.02, 5.16, 27.92], [-3.46, 6.23, 27.88], [-2.54, 3.01, 26.39], [0.96, 4.49, 25.56], [-4.69, 3.18, 48.87], [-5.64, 8.5, 49.08], [-6.79, 5.79, 47.01], [-5.56, 9.69, 47.23], [-3.5, 10.51, 46.98], [-6.89, 11.46, 47.23], [-5.89, 8.48, 45.36], [-3.97, 6.63, 44.79], [-8.24, 8.81, 44.66], [-4.69, 12.46, 44.13], [-5.47, 9.71, 42.34], [-6.72, 5.77, 42.33], [-7.92, 11.73, 42.33], [-2.29, 10.16, 42.33], [-4.64, 12.47, 40.52], [-8.38, 8.4, 39.92], [-3.84, 7.08, 39.95], [-5.88, 8.52, 39.35], [-6.71, 5.76, 37.54], [-5.49, 9.73, 37.53], [-3.38, 10.41, 37.53], [-6.83, 11.48, 37.53], [-5.88, 8.52, 35.72], [-3.84, 7.09, 35.12], [-8.38, 8.4, 35.15], [-4.64, 12.48, 34.55], [-5.47, 9.71, 32.74], [-6.72, 5.77, 32.73], [-7.92, 11.73, 32.73], [-2.29, 10.16, 32.73], [-7.1, 4.57, 30.9], [-8.31, 8.49, 30.39], [-3.92, 7.01, 30.29], [-5.9, 8.6, 29.6], [-6.71, 5.81, 27.91], [-5.56, 9.95, 27.85], [-3.41, 10.51, 27.84], [-6.84, 11.74, 27.81], [-6.07, 9.22, 25.8], [-3.66, 11.3, 25.44]], "largest_force_eV_per_A": 0.042}, "notes_on_the_results": {"warnings": ["Ag₂BaGeS₄'s bare levels, and so the dipole, are those of its partly filled plane, and may be far from a real surface's. So may the line-up, where the crystals hardly bond.", "The joined cell has rearranged, moving an atom of Rb in RbSmSe₂ by 1.3 Å and an atom of Ag in Ag₂BaGeS₄ by 1.3 Å, and another search could end elsewhere."]}, "run_times": ["structure search with the learned potential PET-MAD and D3 (192 atoms): 273 s on 16 vCPUs (Intel Xeon).", "r²SCAN+rVV10 potentials and edges of a bulk crystal in our DFT code, 2 runs (4 to 8 atoms): 5 s each on 16 vCPUs (AMD EPYC).", "HSE06 band edges of a bulk crystal in our DFT code (4 atoms): 21 s on 16 vCPUs (AMD EPYC).", "HSE06 band edges of a bulk crystal in our DFT code (8 atoms): 12 s on 16 vCPUs (AMD EPYC).", "r²SCAN+rVV10 relaxation of a slab in our DFT code, 3 runs (72 to 192 atoms): 168 to 2,354 s each on 16 vCPUs (Intel Xeon).", "r²SCAN+rVV10 single point of a slab in our DFT code, 3 runs (72 to 192 atoms): 82 to 691 s each on 16 vCPUs (Intel Xeon)."]}